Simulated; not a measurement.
{"formula": "Gd7LuO12", "space_group": "I2_12_12_1", "property": "phonon spectrum", "method": {"name": "harmonic phonons by finite displacements in r²SCAN", "program": "The DFT code for the forces and phonopy 4.13 for the interpolation, with our own scripts for the force constants and sums", "known_error": "In our tests of r²SCAN on magnetic insulators, mostly with a U, the highest optical frequency at Γ, without any longitudinal shift, was typically 1% from the measured one and at worst 35% (17 crystals), and the entropy, which lacks the spins' part, up to 22% too low (4)."}, "notes": ["The force constants are from frozen waves at 5 distinct wavevectors, on a superlattice that is at least 18 Å across.", "The LO–TO splitting is from Born charges and ε∞ found by perturbation theory with PBEsol, on the crystal as relaxed in PBEsol, so the longitudinal modes and the highest frequency are less sure than the rest.", "The optical frequencies at Γ are without the shift of the longitudinal modes.", "The sums over the modes are given whether or not the crystal survives to each temperature, and leave out anharmonicity, thermal expansion and the spins' part.", "The forces are those of its calculated ferrimagnetic order at 0 K.", "An instability between the calculated wavevectors could be missed, as could a weak one to a uniform strain.", "The Debye temperature is that of a Debye spectrum with the same mean frequency, and can lie far from the usual one, which rests on the sound waves.", "The dispersion's lines are in the reciprocal axes of the conventional cell, and run from Γ up to the wave that doubles the primitive cell. A point with * is interpolated, which is least sure for the lowest branches, and can make a real mode imaginary. At ζ = 0 the longitudinal modes have their shift for that direction. Only the lowest and the highest modes are listed, and … stands for the rest.", "Wavevectors q are in the reciprocal axes of the conventional cell.", "The remaining notes are on the crystal's structure and ground state.", "The gap in r²SCAN is typically 20 to 30% too narrow, by our tests.", "r²SCAN can choose the wrong magnetic order, or give one to a crystal that really has none."], "structure": {"cell": {"a": 10.739, "b": 10.742, "c": 10.755}, "sites": [["Gd", "4a", 0.0312, 0, 0.25], ["Gd", "4b", 0.25, 0.4706, 0], ["Gd", "4b", 0.25, 0.9683, 0], ["Gd", "4c", 0, 0.25, 0.0297], ["Gd", "4c", 0, 0.25, 0.5332], ["Gd", "8d", 0.2471, 0.2494, 0.7518], ["Lu", "4a", 0.5324, 0, 0.25], ["O", "8d", 0.1049, 0.3543, 0.877], ["O", "8d", 0.1107, 0.1518, 0.3794], ["O", "8d", 0.1169, 0.1055, 0.6537], ["O", "8d", 0.1215, 0.3906, 0.1502], ["O", "8d", 0.1498, 0.38, 0.6121], ["O", "8d", 0.1508, 0.1209, 0.1084]], "relaxed_in": "r²SCAN", "starting_structure": "a guess, made by putting other elements into another crystal's structure, and relaxing or resizing it with learned potentials"}, "values": {"has_imaginary_modes": false, "highest_frequency_cm-1": 589, "optical_frequencies_at_gamma_cm-1": [79, 84, 85, 86, 93, 94, 94, 94, 96, 98, 98, 99, 111, 113, 113, 115, 121, 122, 122, 129, 129, 129, 133, 133, 136, 142, 142, 143, 144, 146, 169, 169, 172, 175, 177, 177, 177, 178, 178, 180, 181, 183, 217, 217, 218, 256, 258, 263, 282, 284, 289, 291, 292, 292, 293, 295, 301, 303, 303, 304, 305, 308, 313, 325, 325, 328, 328, 330, 331, 331, 332, 336, 338, 342, 345, 357, 360, 362, 362, 364, 367, 371, 372, 375, 376, 383, 385, 389, 397, 410, 411, 413, 421, 424, 427, 433, 441, 442, 442, 454, 456, 458, 488, 509, 515, 516, 537, 539, 540, 548, 553, 559, 566, 569, 570, 572, 576], "highest_longitudinal_frequency_at_gamma_cm-1": 580, "frequencies_at_zone_boundary_cm-1": {"q = (1/2, 0, 1/2)": [52, 52, 64, 65, 76, 78, 88, 89, 90, 91, 96, 96, 100, 101, 103, 103, 114, 115, 116, 116, 117, 118, 121, 121, 125, 126, 128, 129, 137, 138, 144, 144, 154, 158, 165, 167, 171, 172, 182, 186, 188, 190, 198, 198, 200, 201, 205, 205, 253, 263, 268, 275, 276, 278, 281, 284, 287, 288, 295, 298, 301, 303, 305, 308, 316, 316, 324, 326, 327, 328, 334, 334, 339, 340, 348, 352, 353, 355, 357, 359, 363, 366, 368, 370, 374, 375, 380, 381, 384, 387, 391, 393, 412, 414, 428, 429, 432, 433, 440, 440, 445, 452, 454, 455, 503, 503, 512, 517, 530, 532, 546, 547, 553, 554, 559, 559, 576, 576, 580, 581], "q = (0, 1/2, 1/2)": [52, 52, 63, 65, 76, 77, 89, 90, 90, 90, 96, 96, 100, 100, 104, 105, 113, 114, 115, 115, 117, 119, 121, 121, 126, 126, 129, 129, 136, 137, 142, 145, 155, 156, 166, 169, 171, 172, 185, 186, 186, 193, 196, 196, 199, 201, 206, 207, 261, 262, 266, 272, 278, 279, 280, 286, 286, 290, 294, 295, 301, 305, 306, 306, 313, 314, 322, 323, 324, 329, 334, 334, 340, 340, 349, 354, 355, 355, 357, 357, 363, 367, 368, 370, 373, 375, 382, 383, 386, 388, 389, 389, 413, 414, 426, 429, 432, 437, 438, 441, 449, 450, 452, 455, 502, 502, 515, 516, 530, 533, 542, 543, 553, 555, 558, 563, 574, 574, 583, 584], "q = (1/2, 1/2, 0)": [52, 52, 64, 65, 76, 76, 88, 89, 90, 91, 95, 97, 101, 102, 103, 104, 113, 114, 114, 115, 117, 118, 121, 122, 125, 127, 127, 129, 138, 140, 143, 143, 155, 157, 164, 166, 171, 171, 182, 186, 190, 192, 197, 199, 200, 200, 204, 205, 253, 263, 273, 273, 277, 279, 279, 280, 287, 289, 296, 300, 301, 303, 305, 306, 312, 314, 322, 323, 327, 329, 334, 335, 341, 341, 352, 352, 353, 354, 357, 359, 366, 367, 370, 371, 372, 376, 378, 379, 383, 387, 387, 390, 413, 416, 425, 427, 434, 435, 440, 442, 448, 450, 452, 456, 500, 504, 514, 516, 530, 534, 543, 545, 550, 556, 559, 563, 574, 575, 581, 584], "q = (0, 0, 1)": [72, 73, 73, 75, 76, 80, 81, 82, 82, 88, 90, 90, 90, 91, 92, 103, 103, 104, 104, 104, 124, 125, 125, 131, 134, 134, 136, 143, 144, 145, 148, 149, 150, 154, 168, 169, 169, 172, 173, 176, 179, 188, 190, 194, 201, 206, 206, 210, 244, 255, 260, 265, 268, 271, 275, 276, 284, 286, 293, 297, 299, 303, 304, 308, 314, 316, 316, 319, 323, 325, 342, 345, 345, 345, 349, 350, 351, 352, 355, 362, 369, 370, 371, 373, 378, 378, 381, 385, 387, 394, 394, 395, 399, 408, 424, 429, 433, 436, 441, 447, 448, 450, 450, 459, 498, 500, 505, 538, 538, 539, 544, 548, 548, 551, 556, 558, 563, 582, 586, 589]}, "dispersion_cm-1": {"(ζ, 0, 0)": {"ζ = 0": [0, 0, 0, 79, 84, 85, 86, 93, 94, 94, 95, 96, 98, 98, 99, 111, 113, "…", 569, 570, 572, 572, 576], "ζ = 1/2*": [44, 45, 75, 78, 79, 82, 84, 84, 89, 91, 93, 93, 96, 99, 100, "…", 566, 567, 578, 581, 583], "ζ = 1": [72, 73, 73, 75, 76, 80, 81, 82, 82, 88, 90, 91, 91, 91, 92, 103, "…", 558, 563, 582, 586, 589]}, "(0, ζ, 0)": {"ζ = 0": [0, 0, 0, 79, 84, 85, 86, 93, 94, 94, 95, 96, 98, 98, 99, 111, 113, "…", 569, 570, 572, 574, 580], "ζ = 1/2*": [44, 45, 75, 78, 79, 83, 84, 84, 89, 91, 92, 94, 94, 97, 102, "…", 565, 567, 579, 581, 585], "ζ = 1": [72, 73, 73, 75, 76, 80, 81, 82, 82, 88, 90, 91, 91, 91, 92, 103, "…", 558, 563, 582, 586, 589]}, "(0, 0, ζ)": {"ζ = 0": [0, 0, 0, 79, 84, 85, 86, 93, 94, 94, 95, 96, 98, 98, 99, 111, 113, "…", 566, 569, 570, 570, 574, 576], "ζ = 1/2*": [44, 45, 76, 78, 80, 83, 84, 84, 89, 91, 93, 94, 95, 97, 100, "…", 566, 571, 576, 581, 585], "ζ = 1": [72, 73, 73, 75, 76, 80, 81, 82, 82, 88, 90, 91, 91, 91, 92, 103, "…", 558, 563, 582, 586, 589]}}, "density_of_states": {"bin_width_cm-1": 40, "percent_of_modes": [0, 5, 13, 10, 9, 3, 5, 11, 11, 10, 5, 5, 3, 6, 4]}, "mean_frequency_cm-1": 290, "mean_frequency_by_element_cm-1": {"Gd": 143, "Lu": 137, "O": 388}, "debye_temperature_of_the_mean_frequency_K": 556, "widest_gap_cm-1": 29, "branch_groups": [{"branches": 48, "range_cm-1": [0, 218], "kinetic_energy_percent": {"Gd": 83, "Lu": 12}}, {"branches": 56, "range_cm-1": [244, 459], "kinetic_energy_percent": {"O": 97}}, {"branches": 16, "range_cm-1": [488, 589], "kinetic_energy_percent": {"O": 97}}], "zero_point_energy_meV_per_atom": 53.9, "vibrational_free_energy_meV_per_atom": {"50 K": 54, "100 K": 52, "200 K": 40, "298 K": 20, "600 K": -79, "1000 K": -269}, "vibrational_entropy_J_per_K_mol_atoms": {"50 K": 1.8, "100 K": 6.3, "200 K": 15.6, "298 K": 23.2, "600 K": 39.0, "1000 K": 51.3}, "isochoric_heat_capacity_J_per_K_mol_atoms": {"50 K": 3.9, "100 K": 9.6, "200 K": 17.3, "298 K": 20.7, "600 K": 23.7, "1000 K": 24.5}, "isochoric_specific_heat_at_298_K_J_per_g_K": 0.282, "mean_on_site_force_constant_N_per_m": {"Gd": 234, "Lu": 238, "O": 152}, "rms_displacement_along_one_axis_at_298_K_Å": {"Gd": 0.065, "Lu": 0.063, "O": 0.078}, "rms_displacement_along_one_axis_at_0_K_Å": {"Gd": 0.03, "Lu": 0.029, "O": 0.055}, "rms_displacement_by_axis_at_298_K_Å": {"Gd": {"a": 0.065, "b": 0.065, "c": 0.065}, "Lu": {"a": 0.063, "b": 0.062, "c": 0.063}, "O": {"a": 0.078, "b": 0.077, "c": 0.078}}}, "ground_state": {"method": "r²SCAN", "program": "dft", "energy_above_hull_meV_per_atom": 4, "magnetic_order": "ferrimagnetic"}, "notes_on_the_results": {"notes": ["The zone's boundary is listed only where a wave doubles the cell. The softest mode there has 68% of its kinetic energy on Gd and 22% on Lu."]}, "run_times": {"this_property": ["r²SCAN single point, 277 runs (spin-polarised): from 54 s (40 atoms, 32 k-points) to 5.1 min (80 atoms, 16 k-points) on 16 vCPUs, summing to 12 h.", "PBEsol single point, 2 runs (40 atoms, spin-polarised): 29 s (3×3×3 k-mesh) and 58 s (72 k-points) on 16 vCPUs (AMD EPYC).", "PBEsol relaxation (40 atoms, 3×3×3 k-mesh, spin-polarised, 6 steps): 51 s on 16 vCPUs (AMD EPYC).", "PBEsol single point with band energies, 2 runs (40 atoms, 72 k-points, spin-polarised): 70 s (bands at 8 k-points) and 2.1 min (bands at 38 k-points) on 16 vCPUs (AMD EPYC).", "PBEsol DFPT permittivity and Born charges with their ground state (40 atoms, 3×3×3 k-mesh, further k-points of its own for the field's response, spin-polarised): 3.1 min on 16 vCPUs (AMD EPYC).", "phonopy, phonon spectrum and thermal properties from given force constants (40 atoms): 29 s on 4 vCPUs (Intel Xeon).", "phonopy, phonon density of states from given force constants (40 atoms): 3 s on 4 vCPUs (Intel Xeon).", "phonopy, phonon dispersion from given force constants (40 atoms): 3 s on 4 vCPUs (Intel Xeon).", "Together these used 202 vCPU-hours."]}}